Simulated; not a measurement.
{"reaction": "Ni(EtCp)2 + SiH4 → Ni(EtCp)(SiH3) + EtCpH", "what": "Silylation in the gas: the SiH3 of SiH4 takes the place of EtCp on Ni, and that leaves with its H.", "abbreviations": {"EtCpH": "1-ethylcyclopentadiene, C7H10", "EtCp": "ethylcyclopentadienyl, C7H9"}, "about": "One reaction of two uncharged molecules in the gas. The first is a precursor for atomic layer or chemical vapour deposition, a fragment of one or the product of its earlier exchanges, and the other a co-reactant, etchant, by-product or radical that it may meet. Such reactions run where doses overlap, and are only analogues of those on a surface. The reaction was listed by rule, so the same pair may react faster in another way, and its molecules may never have been made. Each is taken as a monomer, though some, such as BH3 and many of Al's, dimerise. Formulas show which atoms are joined, and no multiple bonds.", "method": {"program": "PySCF 2.15.1, in Gaussian basis sets with density fitting. Elements beyond Kr have scalar-relativistic core potentials, and lighter ones no relativity.", "search": "The learned potential OrbMol-v2 searched each molecule's shapes, conformers and spins. It sought the path from random guesses with the bonds half made, and by drawing the free molecules together, and followed each saddle down on both sides. Isomers of one complex are taken to interconvert freely.", "structures": "The lowest few forms of each molecule and the lowest path's saddles were relaxed in ωB97X-D3(BJ), in def2-TZVP with def2-SVP on C and H. So were that path's intermediates, and the reactants' complex and the deepest one where the potential binds them by over 34 kJ/mol, in one whole spin. That functional also gave the harmonic vibrations (by finite differences), the dipoles, the Mayer bond orders and the Hirshfeld charges, whose free atoms are spherical, spin-restricted Hartree–Fock ones.", "energies": "Single points on those structures in def2-TZVPD, with no counterpoise correction. ωB97M-V is the main method, and each molecule has the spin that is lowest in it. Open shells are unrestricted, and so is a singlet saddle, pair's complex or molecule with a partly filled d shell, where ωB97X-D3(BJ) finds that lower. Those states were tested for stability only in that functional, from which the others start. The d⁰ molecules of Cr, Ru and Os were tested too, unless a doubt says otherwise, but are taken as open shells only where all four functionals prefer that by 8 kJ/mol or more, since exact exchange favours it. Other singlet molecules are restricted and untested. r²SCAN has no exact exchange, and usually puts barriers too low. Spin–orbit coupling is left out, but for the levels of free O, OH and halogen atoms, which are from separate first-order PBE0 runs in our DFT code.", "thermal_terms": "Ideal gases at 1 bar, of rigid rotors with unscaled harmonic vibrations, each in one conformer. The entropy of modes under about 100 cm⁻¹ is damped by Grimme's formula. All the methods share these terms.", "rates": "Transition-state theory from the free reactants over each saddle, with Eckart's tunnelling. That is in series with their meeting, as hard spheres 5 Å across, and with the products' parting, by detailed balance with such a meeting (or for a single product, with its falling apart at kT/h). They're forward rates, in the limit of high pressure, with any complex in a steady state. An error of 10 kJ/mol changes one eightfold at 300 °C. The shared entropies' error can be tenfold too, and isn't in the spread."}, "known_errors": ["Against measurements on small molecules, ωB97M-V missed three of our five marks. Its reaction enthalpies are off by 7 kJ/mol on average (8%) in 27 cases with no transition metal, which passed, and by 20 (24%) in 14 with one, which missed. Its 16 rates of abstraction are off threefold on average, which passed. Its 12 other rates are off twentyfold, and their changes between like cases by 106%, which missed. The worst are its only two of transition metals: Ti(NMe2)4 with NH3 is ten million times too slow, for no known reason, and Fe(CO)4 with H2, which changes spin, 20,000 times too fast. Its 20 activation energies are off by 7 kJ/mol (42%), which missed. In that order CCSD(T), which lacks that Ti case, is off by 6%, 16%, elevenfold, eightfold and 21%. Four more cases have no calculated rate. Nearly all the rates are of silanes and germanes, and none is of Mo, W, Ru, Rh or Ir, nor of an exchange between centres, a silylation, an addition to an oxo or a transfer of O.", "In 47 random cases with a rate, most of them small, a separate search from other random starts gave one over ten times higher in 1 (2%), by 300,000 times, and over ten times lower in 2.", "DFT refines only the potential's lowest saddle for a stage, unless that fails. "], "molecules": {"Ni(EtCp)2": {"spin": "triplet", "other_spins_over_it_kJ_mol": {"singlet, as one determinant that mixes spins (⟨S²⟩ is 1.01 in ωB97M-V), so the pure spin's gap can be twice this": {"ωB97M-V": 42.8, "PW6B95-D3(BJ)": 38.4, "PBE0-D3(BJ)": 39.2, "r²SCAN-D4": 33.1}}, "reacting_bonds": ["Ni–C 2.18 Å, order 0.38; summed over that group's 5 donor atoms, 1.85"], "charges_e": ["Ni +0.22"], "dipole_D": 0.49, "symmetry_number": 1}, "SiH4": {"spin": "singlet", "reacting_bonds": ["H–Si 1.48 Å, order 0.96"], "dipole_D": 0.0, "symmetry_number": 12}, "Ni(EtCp)(SiH3)": {"spin": "triplet", "other_spins_over_it_kJ_mol": {"singlet, as one determinant that mixes spins (⟨S²⟩ is 0.75 in ωB97M-V), so the pure spin's gap can be twice this": {"ωB97M-V": 34.8, "PW6B95-D3(BJ)": 33.8, "PBE0-D3(BJ)": 35.2, "r²SCAN-D4": 23.1}}, "reacting_bonds": ["Ni–Si 2.32 Å, order 0.93"], "charges_e": ["Ni +0.19"], "dipole_D": 3.16, "symmetry_number": 1}, "EtCpH": {"spin": "singlet", "reacting_bonds": ["H–C 1.11 Å, order 0.92"], "dipole_D": 0.76, "symmetry_number": 1}}, "reaction_enthalpy_at_298_K_kJ_mol": {"ωB97M-V": 141.8, "PW6B95-D3(BJ)": 144.4, "PBE0-D3(BJ)": 129.8, "r²SCAN-D4": 142.2, "range": "14.6 kJ/mol, 10% of their mean size", "signs": "agree"}, "of_which_zero_point_kJ_mol": 7.3, "reaction_entropy_at_298_K_J_mol_K": 54.8, "ωB97M-V_reaction_free_energy_at_1_bar_kJ_mol": {"100 °C": 121.2, "200 °C": 115.3, "300 °C": 109.5, "400 °C": 103.7}, "paths": [{"whole_spin": "triplet", "tries": 200, "path": "The lowest found. A lower one may exist.", "stages": [{"saddle_between": "the reactants' complex and the products' complex, by descents on the potential, whose saddle is like this one", "imaginary_mode_cm-1": "1355i", "enthalpy_over_the_free_reactants_at_298_K_kJ_mol": {"ωB97M-V": 164.5, "PW6B95-D3(BJ)": 156.2, "PBE0-D3(BJ)": 136.0, "r²SCAN-D4": 130.4, "range": "34.1 kJ/mol, 23% of their mean size", "signs": "agree"}, "of_which_zero_point_kJ_mol": -1.9, "entropy_at_298_K_J_mol_K": -147.6, "parting": ["Ni–C 2.15 Å, order 0.41; summed over that group's 5 donor atoms, 0.94", "H–Si 2.00 Å, order 0.30"], "forming": ["Ni–Si 2.38 Å, order 0.62", "H–C 1.47 Å, order 0.43"], "other_bonds_between_the_two": ["Ni–H 1.80 Å, order 0.22"], "charge_on_the_first_reactants_atoms_e": 0.11, "spin_on_them": 1.9, "structure_Å": "Ni 0.00 0.00 0.00; C -3.21 -4.45 0.25; H -3.24 -4.82 -0.79; H -3.95 -5.01 0.84; H -2.21 -4.67 0.65; C -3.49 -2.95 0.30; H -4.52 -2.75 -0.05; H -3.47 -2.61 1.35; C -2.54 -2.11 -0.50; C -2.52 -0.66 -0.48; H -3.33 -0.03 -0.12; C -1.54 -0.23 -1.49; H -1.48 0.76 -1.93; C -0.81 -1.37 -1.83; H 0.01 -1.40 -2.56; C -1.45 -2.52 -1.24; H -1.11 -3.55 -1.36; C -1.37 2.12 2.57; H -1.75 2.43 3.56; H -1.80 1.14 2.33; H -1.74 2.84 1.83; C 0.16 2.06 2.58; H 0.57 3.04 2.87; H 0.50 1.34 3.34; C 0.76 1.66 1.25; C 1.80 0.71 1.05; H 2.28 0.13 1.83; C 2.08 0.63 -0.35; H 2.81 -0.02 -0.82; C 1.23 1.56 -1.01; H 1.19 1.73 -2.09; C 0.41 2.18 -0.03; H -0.36 2.93 -0.23; Si -0.12 -1.75 1.61; H -1.18 -2.75 1.90; H -1.53 -0.74 0.60; H 1.10 -2.54 1.30; H 0.15 -1.10 2.93"}], "lowest_complexes_found": [{"what": "the products' complex", "enthalpy_over_the_free_reactants_at_298_K_kJ_mol": {"ωB97M-V": 92.1, "PW6B95-D3(BJ)": 97.5, "PBE0-D3(BJ)": 84.7, "r²SCAN-D4": 92.9, "range": "12.8 kJ/mol, 14% of their mean size", "signs": "agree"}, "entropy_at_298_K_J_mol_K": -129.0, "parting": ["Ni–C 2.43 Å, order 0.21; summed over that group's 5 donor atoms, 0.45", "H–Si 2.65 Å, order 0.00"], "forming": ["Ni–Si 2.34 Å, order 0.91", "H–C 1.10 Å, order 0.91"], "charge_on_the_first_reactants_atoms_e": 0.2, "spin_on_them": 1.87}]}], "rates": {"°C": [100, 200, 300, 400], "log10_rate_constant_cm3_per_molecule_and_s": {"ωB97M-V": [-36.7, -31.8, -28.6, -26.3], "PW6B95-D3(BJ)": [-35.6, -30.9, -27.8, -25.6], "PBE0-D3(BJ)": [-32.9, -28.8, -26.1, -24.1], "r²SCAN-D4": [-32.4, -28.4, -25.7, -23.8], "range": [4.3, 3.4, 2.9, 2.5]}, "ωB97M-V_log10_chance_per_collision": [-27.3, -22.5, -19.3, -17.0], "ωB97M-V_limited_at_300_°C_by": "a saddle", "ωB97M-V_tunnelling_factor_at_the_highest_saddle": [3.1, 2.0, 1.6, 1.4]}, "run_times": ["search over shapes, conformers and spins, with the learned potential OrbMol-v2 (33 atoms): 515 s on 16 vCPUs (AMD EPYC).", "ωB97X-D3(BJ) relaxations and vibrations, and single points in four functionals, in PySCF, 2 runs (21 to 33 atoms): 3,649 to 8,956 s each on 16 vCPUs (Intel Xeon).", "search over shapes, conformers and spins, with the learned potential OrbMol-v2, 3 runs (5 to 21 atoms): 13 to 201 s each on 4 vCPUs (AMD EPYC, Intel Xeon).", "ωB97X-D3(BJ) relaxations and vibrations, and single points in four functionals, in PySCF, 2 runs (5 to 17 atoms): 24 to 633 s each on 4 vCPUs (AMD EPYC).", "search for a reaction's path, with the learned potential OrbMol-v2, 2 runs (38 atoms): 1,346 to 2,070 s each on 16 vCPUs (Intel Xeon).", "ωB97X-D3(BJ) saddle search and vibrations, and single points in four functionals, in PySCF (38 atoms): 17,411 s on 16 vCPUs (Intel Xeon).", "ωB97X-D3(BJ) relaxation of a complex, its vibrations, and single points in four functionals, in PySCF (38 atoms): 26,140 s on 16 vCPUs (Intel Xeon)."]}